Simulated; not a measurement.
{"formula": "GaSbS3", "space_group": "Pnma", "property": "dielectric response", "method": {"name": "r²SCAN perturbation theory for the field, and r²SCAN+rVV10 finite displacements for the vibrations, at 0 K", "program": "dft", "known_error": "In our tests against measurements, in r²SCAN, electronic permittivities of main-group and closed-shell compounds were typically 4% too high (65 crystals), and static ones from 20 to 40 were 16% off (20, mostly measured at room temperature)."}, "notes": ["The indices and the reflectance, at normal incidence, hold well below the gap and above the vibrations, and the polarisability is by Clausius and Mossotti's relation. A single permittivity is a mean over directions, and the single index and the reflectance follow from the mean electronic permittivity. The principal indices are listed lowest first, and the birefringence is their spread.", "Tensors have x along a and y in the plane of a and b, and a Born tensor is that of the atom at its site's listed position, with a row for each direction of the field. An element's sites are numbered in the structure's order.", "The listed frequencies are harmonic, at Γ and transverse, with each degenerate set given once. Stability away from Γ wasn't calculated.", "The values leave out spin–orbit coupling.", "The remaining notes are on the crystal's structure and ground state.", "The gap in r²SCAN+rVV10 is typically 20 to 30% too narrow, by our tests."], "caution": "Some of these results are doubtful; see the notes after them.", "values": {"static_permittivity": 34.2, "electronic_permittivity": 8.02, "ionic_permittivity": 26.2, "refractive_index": 2.83, "principal_refractive_indices": [2.585, 2.733, 3.146], "birefringence": 0.561, "reflectance_below_the_gap": 0.228, "electronic_polarisability_Å3_per_formula_unit": 19.0, "static_permittivity_tensor": [[16.7, 0, 0], [0, 76.0, 0], [0, 0, 9.93]], "electronic_permittivity_tensor": [[7.47, 0, 0], [0, 9.9, 0], [0, 0, 6.68]], "born_charges_e": [{"site": "Ga", "mean": 2.76, "tensor": [[3.34, 0, 1.22], [0, 3.23, 0], [0.21, 0, 1.71]]}, {"site": "Sb", "mean": 3.92, "tensor": [[2.84, 0, 1.26], [0, 6.12, 0], [0.55, 0, 2.79]]}, {"site": "S1", "mean": -1.94, "tensor": [[-1.47, 0, -0.54], [0, -2.81, 0], [-0.14, 0, -1.53]]}, {"site": "S2", "mean": -2.23, "tensor": [[-1.63, 0, -0.95], [0, -3.2, 0], [-0.22, 0, -1.86]]}, {"site": "S3", "mean": -2.51, "tensor": [[-3.08, 0, -0.02], [0, -3.34, 0], [0.55, 0, -1.11]]}], "infrared_active_frequencies_cm-1": [17, 34, 48, 58, 63, 111, 113, 115, 190, 193, 210, 237, 239, 265, 291, 295, 325, 334, 338, 342, 383, 393], "permittivity_that_each_adds": [0.32, 0.93, 10.5, 0.06, 0.02, 0.26, 11.0, 0.13, 1.34, 0.21, 0.01, 0.18, 0.0, 0.49, 0.15, 0.0, 0.02, 0.12, 0.02, 0.17, 0.08, 0.15], "other_optical_frequencies_cm-1": [23, 48, 49, 52, 60, 62, 85, 90, 111, 111, 119, 137, 140, 151, 155, 181, 183, 209, 219, 220, 221, 222, 230, 234, 264, 269, 272, 303, 303, 327, 329, 343, 345, 397, 405], "highest_polar_longitudinal_frequency_cm-1": 411}, "structure": {"cell": {"a": 9.093, "b": 3.841, "c": 13.016}, "sites": [["Ga", "4c", 0.0933, 0.25, 0.0738], ["Sb", "4c", 0.0237, 0.25, 0.6284], ["S", "4c", 0.0529, 0.25, 0.8974], ["S", "4c", 0.148, 0.25, 0.462], ["S", "4c", 0.277, 0.25, 0.1863]], "relaxed_in": "r²SCAN+rVV10", "starting_structure": "a guess, made by putting other elements into another crystal's structure, and relaxing or resizing it with learned potentials"}, "ground_state": {"method": "r²SCAN+rVV10", "program": "dft", "energy_above_hull_meV_per_atom": 33, "magnetic_order": "none"}, "notes_on_the_results": {"notes": ["Light that passes straight through the layers has indices of 2.733 and 3.146, which differ by 0.412.", "For a field straight across the layers the static permittivity is 9.93. Of the 26.2 that the ions add to the mean permittivity, 11.0 comes from the vibration at 113 cm⁻¹ (kinetic energy 76% S and 17% Ga) and 10.5 from that at 48 cm⁻¹ (50% Sb, 36% Ga and 14% S). The lowest vibration that adds 0.1 or more is at 17 cm⁻¹ (45% Sb, 35% S and 20% Ga), and adds 0.32. The polar vibrations' mean frequency, weighted by what each adds and taken over inverse squares, is 59 cm⁻¹.", "The lowest optical vibration's kinetic energy is 45% Sb, 35% S and 20% Ga, and the highest one's 65% S and 35% Ga.", "The lowest frequency is too near zero to tell whether the crystal would distort, since for such a vibration a real one under 20 cm⁻¹ can't be told from an imaginary one.", "The structure's symmetry forbids piezoelectricity."]}, "run_times": {"this_property": ["r²SCAN+rVV10 finite-difference Γ-point phonons with their ground state (20 atoms, 36 k-points): 1.8 min on 16 vCPUs (Intel Xeon).", "r²SCAN DFPT permittivity and Born charges with their ground state (20 atoms, 36 k-points, further k-points of its own for the field's response): 48 s on 16 vCPUs (Intel Xeon).", "Together these used 42 vCPU-minutes."]}}